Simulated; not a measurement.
{"material": "amorphous Sb₂₂Ge₁₂S₄₄.₂Se₂₁.₈", "family": "chalcogenide glasses", "design": {"Ge": 12, "As": 0, "Sb": 22, "Si": 0, "Ga": 0, "chalcogens": {"S": 67, "Se": 33}}, "nominal_atomic_percent": {"Sb": 22, "Ge": 12, "S": 44.22, "Se": 21.78}, "method": "One small cell of this glass. Two learned potentials were used, both NEPs fitted to r²SCAN-D3. The second is the first, fitted further with 1,739 structures of Sb with S, Se or Te. The second quenched this cell from the melt, at the density of its own larger glasses. The first's quench, which is also among the runs, only gave the glass's own record its density. r²SCAN-D3 in the DFT code relaxed the atoms without spin, with the volume held, and HSE06 was run on the result. A gap lies between a cell's highest filled and lowest empty levels at Γ. The gap without tail states leaves about four orbitals per hundred atoms out of each band. The formation energy is from the elements' crystals, with no correction. The quench is many orders of magnitude faster than any real melt's, and the glass has no hydrogen or pores, so a deposited film may be denser or lighter. This composition may crystallise or unmix when it is really melted. The potentials' structures are approximate, which can leave the gaps a little too narrow, and the second's haven't been compared with measurements.", "check_against_measurements": "None of these values has been checked against measurements.", "atoms_in_the_cell": {"Ge": 10, "S": 37, "Sb": 18, "Se": 18}, "shows_crystalline_order": false, "formation_energy_ev_per_atom": -0.212, "r2scan_gap_ev": null, "r2scan_gap_without_tail_states_ev": 2.16, "hse06_gap_ev": null, "hse06_gap_without_tail_states_ev": 2.692, "relaxation": {"converged": true, "largest_force_left_ev_per_angstrom": 0.021}, "structure_from_the_learned_potential": {"cubic_cell_side_angstrom": 13.521, "positions_angstrom": {"Ge": [[1.057, 5.023, 3.206], [12.469, 11.473, 4.08], [11.852, 6.431, 5.215], [9.44, 10.057, 3.078], [3.705, 9.491, 1.653], [2.795, 6.493, 0.628], [1.934, 3.037, 5.709], [6.531, 8.791, 9.514], [9.728, 7.801, 9.798], [3.059, 4.719, 11.385]], "S": [[2.848, 13.325, 10.965], [3.041, 9.389, 6.879], [5.363, 8.433, 0.557], [0.557, 2.998, 3.955], [0.908, 3.764, 7.533], [7.733, 9.813, 4.467], [1.818, 8.288, 1.511], [2.767, 5.998, 4.3], [2.573, 0.927, 6.013], [4.954, 6.466, 1.115], [12.894, 6.514, 3.197], [9.38, 12.049, 2.048], [4.277, 9.675, 3.772], [5.376, 2.45, 11.459], [12.029, 5.97, 13.054], [11.473, 4.383, 6.022], [9.419, 8.717, 1.292], [7.82, 7.637, 10.95], [11.331, 8.787, 10.983], [0.337, 13.302, 8.178], [1.479, 0.89, 0.528], [6.978, 12.733, 11.562], [9.762, 2.062, 7.737], [10.5, 12.383, 6.565], [12.648, 0.456, 11.412], [3.426, 11.529, 0.777], [1.817, 4.549, 1.133], [10.168, 2.911, 11.871], [7.769, 5.109, 7.094], [3.916, 4.62, 9.335], [4.514, 3.79, 12.82], [2.535, 6.807, 11.953], [1.306, 3.389, 11.135], [9.722, 6.948, 4.791], [11.26, 9.63, 4.308], [12.995, 7.635, 6.76], [5.7, 7.362, 8.067]], "Sb": [[3.405, 7.956, 8.814], [8.065, 3.421, 8.854], [8.173, 0.305, 7.037], [1.233, 8.672, 5.3], [2.378, 12.046, 8.883], [1.923, 12.824, 2.341], [4.999, 1.221, 5.497], [12.651, 6.668, 10.787], [9.165, 4.546, 5.169], [0.965, 12.601, 12.401], [5.494, 0.515, 13.017], [9.549, 10.773, 13.448], [12.398, 11.374, 8.589], [2.456, 2.611, 9.055], [8.206, 3.86, 12.951], [12.151, 3.515, 13.212], [6.056, 11.396, 3.609], [6.66, 2.795, 2.798]], "Se": [[6.972, 10.927, 12.885], [9.476, 8.97, 7.747], [4.545, 1.303, 2.839], [7.712, 1.556, 0.725], [4.531, 9.72, 10.39], [10.962, 3.379, 2.023], [13.199, 11.498, 1.852], [11.165, 12.538, 10.636], [7.892, 10.51, 8.591], [11.377, 13.444, 4.872], [3.869, 4.36, 5.318], [0.781, 11.244, 5.508], [5.357, 12.224, 5.969], [10.683, 5.663, 9.424], [6.144, 1.689, 8.268], [9.276, 4.941, 1.55], [0.859, 10.29, 10.066], [7.982, 1.207, 4.478]]}}, "structure_relaxed_by_dft": {"cubic_cell_side_angstrom": 13.521, "positions_angstrom": {"Ge": [[1.171, 5.061, 3.665], [12.275, 11.332, 3.517], [11.914, 6.32, 5.525], [9.14, 9.967, 2.672], [3.526, 9.714, 1.68], [2.726, 6.624, 0.977], [2.177, 2.889, 5.948], [6.386, 8.815, 9.342], [9.563, 7.707, 9.688], [3.317, 4.885, 11.602]], "S": [[2.958, 0.028, 10.878], [2.692, 9.69, 6.902], [5.184, 8.581, 0.669], [0.751, 2.956, 4.24], [1.245, 3.747, 7.737], [7.563, 9.639, 4.183], [1.663, 8.452, 1.647], [2.743, 5.994, 4.983], [2.817, 0.787, 6.267], [4.85, 6.799, 1.664], [12.936, 6.393, 3.494], [9.181, 11.983, 1.739], [3.951, 10.134, 3.781], [5.418, 2.595, 11.425], [11.715, 6.048, 13.222], [11.751, 4.306, 6.399], [9.014, 8.709, 0.82], [7.585, 7.493, 10.719], [11.082, 8.795, 10.966], [0.537, 13.037, 8.051], [1.627, 1.141, 0.487], [6.544, 12.697, 11.163], [9.787, 2.069, 7.679], [10.836, 12.617, 6.248], [12.91, 0.98, 10.913], [3.186, 11.577, 0.548], [1.91, 4.671, 1.59], [10.293, 2.783, 12.121], [7.818, 5.011, 7.403], [4.316, 5.04, 9.635], [4.803, 3.864, 12.972], [2.582, 6.84, 12.294], [1.635, 3.512, 11.162], [9.793, 6.729, 5.076], [11.019, 9.541, 3.809], [12.932, 7.786, 6.871], [5.667, 7.768, 7.521]], "Sb": [[3.365, 7.845, 8.415], [7.957, 3.132, 8.965], [8.56, 0.139, 6.723], [1.126, 8.637, 5.292], [2.519, 11.831, 8.868], [1.748, 12.875, 2.142], [5.16, 1.129, 5.61], [12.466, 6.729, 10.98], [9.397, 4.279, 5.648], [0.911, 13.081, 12.219], [5.025, 0.456, 12.608], [9.144, 10.801, 13.081], [12.483, 11.358, 8.806], [3.041, 2.871, 9.214], [8.333, 3.764, 13.126], [12.267, 3.654, 13.329], [6.033, 11.488, 3.5], [6.687, 2.358, 2.852]], "Se": [[6.568, 10.931, 12.55], [9.169, 8.898, 7.657], [4.581, 0.86, 2.939], [7.551, 1.413, 0.591], [4.322, 9.335, 10.363], [11.178, 3.222, 2.128], [13.052, 11.675, 1.325], [11.399, 12.909, 10.683], [7.935, 10.559, 8.802], [11.565, 13.447, 4.336], [4.087, 4.211, 5.333], [0.457, 11.119, 5.102], [5.656, 12.145, 5.994], [10.633, 5.64, 9.478], [6.139, 1.381, 8.419], [9.317, 4.608, 1.882], [0.928, 10.331, 10.255], [8.423, 0.833, 4.157]]}}, "notes_on_the_results": {"why_null": "Values of r2scan_gap_ev and hse06_gap_ev that aren't known to be sound are left out."}, "run_times": ["the first learned potential's quench at 0.5 K/ps in LAMMPS, 4 melts to a run, 4 runs (400 atoms): 6,940 to 8,044 s each on 4 vCPUs (AMD EPYC).", "the second learned potential's quench at 0.5 K/ps in LAMMPS, 16 melts to a run: 8,732 s on 16 vCPUs (AMD EPYC).", "the second learned potential's quench of small cells in LAMMPS, 6 cells to a run: 137 s on 8 vCPUs (AMD EPYC).", "r²SCAN-D3 relaxation of the atoms in the DFT code, 6 cells to a run: 242 s on 16 vCPUs (AMD EPYC).", "HSE06 single point, 6 cells to a run: 238 s on 16 vCPUs (Intel Xeon).", "r²SCAN-D3 single point, 6 cells to a run: 70 s on 16 vCPUs (AMD EPYC)."]}